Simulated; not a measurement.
{"subject": "Segregation of Ga to the Σ5 (210)[001] symmetric tilt boundary of Ag (fcc)", "series": ["Guests at the Σ5 (210)[001] symmetric tilt boundary of Ag (fcc), in which the guest changes", "Ga at the grain boundaries of Ag (fcc), in which the boundary changes", "Ga at the Σ5 (210)[001] symmetric tilt boundary of fcc metals, in which the host changes"], "method": "Plane-wave PAW r²SCAN, at a cutoff of 420 eV, with no spin–orbit coupling, zero-point energy or entropy. The periodic cell has 116 sites and one guest for every 0.75 nm² of the boundary, 8.2 Å from its images. Its size is fixed, and its second boundary, whose atoms are held, is 13.6 Å away. The learned potential PET-MAD proposed forms at the boundary from 32 starts. r²SCAN relaxed 7 of those forms, mostly the likeliest to be lowest. The perfect crystal, in a cell of 108 sites, was searched likewise. The starts had the guest both on sites and in holes, and an atom that it replaces goes to the perfect crystal. The boundary has more symmetry than the whole cell, so some of the forms that were relaxed may be near copies. Only the lowest of any that match is listed. A guest beside a vacancy wasn't tried, and a large one may lie lower there. Relaxations ran to 0.015 eV/Å, looser than the program's default, on 5 k-points with a Gaussian smearing of 0.25 eV. Each energy is a single point on 27 k-points, at a smearing of 0.15 eV, with a search for lower electronic states, extrapolated to no smearing. In those the program solves a few k-points and interpolates to the rest, which isn't its default, and the search's trials take a coarser mesh. The other cells' meshes are about as dense. The other methods are such single points on r²SCAN's lowest structures, scaled to their own volume of Ag: PBEsol (330 eV, lengths × 0.9869) and RPBE (330 eV, lengths × 1.0255). Neighbours are an element's atoms up to 1.25 times as far as its nearest. A segregation energy is a form's energy less that of the guest's lowest form in the perfect crystal, so a negative one means that the boundary binds it. Whether the guest would dissolve or precipitate isn't tested.", "known_errors": "In our tests on 14 cases in metals, twice the area moved the lowest segregation energy by 0.04 eV on average (6% of the mean size, and at most 0.20 eV), and the change in the work of separation by 0.05 eV on average (5% of the mean size, and at most 0.39 eV). Harder searches on other potentials found a form over 0.05 eV lower, in the bulk or at the boundary, in none of 40 random cases, and on the faces in 1 of 40.", "lab_check": "This sort missed its lab check, of segregation energies in metals. Differences between guests' enthalpies in one metal were off by 0.43 eV, or 139% of their measured size. The median of three of our higher-energy boundaries stood for a polycrystal. Ours is the lowest site's energy at 0 K, while a measurement is made hot, and averages over many sites.", "clean_boundary": {"method": "r²SCAN", "crystal": "fcc", "sigma": 5, "disorientation_deg": 36.87, "energy_J_m2": 0.581, "excess_volume_A": 0.32, "work_of_separation_J_m2": 1.65, "roomiest_hole_radius_A": 2.2, "roomiest_hole_radius_in_the_bulk_A": 2.05, "repeat_in_coincidence_cells": 4, "found_by": "A search of 2,314 trials on interatomic potentials, ranked by the learned PET-MAD, varied the grains' slide, the boundary's number of atoms and its repeat, at the crystal's composition. r²SCAN relaxed the lowest candidates, and this is the lowest of those that ended soundly, or the simplest that ties with it. Another form lies within 3% of its energy."}, "in_the_perfect_crystal": [{"form": "in place of Ag", "r²SCAN": {"site_without_the_guest": {"neighbours": "12 Ag at a mean 2.90 Å", "Voronoi_volume_A3": 17.3}, "guest_to_neighbours_A": {"Ag": [2.88, 2.88, 2.88, 2.88, 2.88, 2.88, 2.88, 2.89, 2.89, 2.89, 2.89, 2.89]}, "guest_Voronoi_volume_A3": 17.0, "largest_move_of_the_host_A": 0.02, "guest_Bader_charge_e": 0.25}}], "at_the_boundary": [{"form": "in place of Ag, 0.6 Å from the plane (the tightest site)", "r²SCAN": {"site_without_the_guest": {"neighbours": "10 Ag at a mean 2.81 Å", "Voronoi_volume_A3": 16.9}, "guest_to_neighbours_A": {"Ag": [2.61, 2.66, 2.69, 2.7, 2.71, 2.72, 2.72, 2.85, 2.85, 2.93]}, "guest_Voronoi_volume_A3": 15.7, "largest_move_of_the_host_A": 0.18, "guest_Bader_charge_e": 0.3, "segregation_energy_eV": -0.31}}, {"form": "in place of Ag, 2.5 Å from the plane", "r²SCAN": {"site_without_the_guest": {"neighbours": "10 Ag at a mean 2.81 Å", "Voronoi_volume_A3": 16.9}, "guest_to_neighbours_A": {"Ag": [2.63, 2.64, 2.69, 2.72, 2.72, 2.74, 2.85, 2.85, 2.92, 2.92]}, "guest_Voronoi_volume_A3": 16.3, "largest_move_of_the_host_A": 0.14, "guest_Bader_charge_e": 0.31, "segregation_energy_eV": -0.29}}, {"form": "in place of Ag, 0.4 Å from the plane", "r²SCAN": {"site_without_the_guest": {"neighbours": "11 Ag at a mean 2.91 Å", "Voronoi_volume_A3": 18.0}, "guest_off_that_site_A": 0.37, "guest_to_neighbours_A": {"Ag": [2.58, 2.61, 2.71, 2.71, 2.75, 2.76, 2.79, 2.9, 3.05]}, "guest_Voronoi_volume_A3": 17.1, "largest_move_of_the_host_A": 0.22, "guest_Bader_charge_e": 0.3, "segregation_energy_eV": -0.28}}, {"form": "interstitial, 1.0 Å from the plane", "r²SCAN": {"nearest_site_of_the_clean_cell_A": 2.05, "guest_to_neighbours_A": {"Ag": [2.5, 2.58, 2.58, 2.66, 2.7, 2.7, 2.77, 2.77, 2.83, 3.07]}, "guest_Voronoi_volume_A3": 14.8, "largest_move_of_the_host_A": 0.46, "guest_Bader_charge_e": 0.32, "segregation_energy_eV": -0.1}}, {"form": "in place of Ag, 0.8 Å from the plane (the roomiest site)", "r²SCAN": {"site_without_the_guest": {"neighbours": "12 Ag at a mean 3.05 Å", "Voronoi_volume_A3": 19.9}, "guest_off_that_site_A": 0.32, "guest_to_neighbours_A": {"Ag": [2.77, 2.78, 2.78, 2.8, 2.8, 2.83, 2.85, 2.86, 3.16]}, "guest_Voronoi_volume_A3": 18.9, "largest_move_of_the_host_A": 0.19, "guest_Bader_charge_e": 0.28, "segregation_energy_eV": -0.03}}], "lowest_form": {"segregation_energy_eV": {"r²SCAN": -0.31, "PBEsol": -0.38, "RPBE": -0.26}, "agreement": "The methods agree on the sign. In r²SCAN, PBEsol and RPBE the boundary binds the guest. They span 0.12 eV, or 32% of the largest."}, "cohesion": {"method": "The cell is parted at the weakest cut that was found for the clean boundary (others may be as weak) by 13 Å of vacuum, with a dipole correction, and relaxed. The change in the work of separation is the guest's energy on the faces less that in its lowest form at the boundary (Rice and Wang's measure), so a positive one strengthens it and a negative one embrittles it. This is ideal brittle parting, with no plasticity, and it matters only as far as the guest gathers there. r²SCAN relaxed 6 of the potential's forms on the faces.", "lab_check": "This sort passed its lab check, of the sign of a guest's effect on cohesion in metals. Most of those measurements are loose, and the size of the change is unchecked.", "with_the_guest_in_its_lowest_form_on_or_just_under_either_face": {"form": "in place of Ag, 0.1 Å beneath the outermost plane of a face", "r²SCAN": {"site_without_the_guest": {"neighbours": "6 Ag at a mean 2.82 Å"}, "guest_to_neighbours_A": {"Ag": [2.68, 2.69, 2.69, 2.73, 2.75, 2.75]}, "largest_move_of_the_host_A": 0.11, "guest_Bader_charge_e": 0.23, "change_in_work_function_eV": 0.11, "segregation_energy_eV": -0.3}, "change_in_work_of_separation_eV_per_guest": {"r²SCAN": 0.02, "PBEsol": 0.09, "RPBE": 0.11}, "at_this_coverage": {"r²SCAN": {"J_m2": 0.0, "percent_of_the_clean_work": 0.3}}, "agreement": "In PBEsol and RPBE it raises the work of separation of the boundary. In r²SCAN the value is within 0.05 eV of zero. They span 0.09 eV, or 82% of the largest."}, "with_the_guest_left_where_that_cut_finds_it": "the same form"}, "structure": {"about": "The lowest form at the boundary, relaxed in r²SCAN, in Å, from the guest outwards. The boundary is normal to z.", "cell": [[8.21, 0.0, 0.0], [0.0, 9.179, 0.0], [0.0, 0.0, 27.25]], "atoms": "Ga 0.00 0.00 0.00; Ag 0.00 1.80 1.88; Ag -0.02 -2.61 -0.51; Ag -2.44 -0.06 1.13; Ag 2.46 -0.05 1.12; Ag 2.04 -0.88 -1.56; Ag 0.00 0.98 -2.53; Ag -2.05 -0.87 -1.56; Ag -1.95 1.98 -0.64; Ag 1.93 1.99 -0.63; Ag 0.00 -0.86 2.80; Ag 0.00 -1.84 -3.36; Ag 1.99 -2.68 1.98; Ag -1.98 -2.69 1.98; Ag -0.01 3.84 -1.55; Ag 2.10 0.92 3.75; Ag -2.09 0.92 3.75; Ag 0.02 4.47 1.21; Ag -4.10 -2.18 -0.08; Ag -2.07 0.01 -4.30; Ag 2.06 0.01 -4.31; Ag 2.10 -3.62 -2.39; Ag 4.09 0.87 -2.40; Ag -2.11 -3.62 -2.40; Ag 2.00 2.79 -3.44; Ag -2.01 2.78 -3.45; Ag -4.10 2.27 1.41; Ag -2.08 3.64 2.86; Ag 2.09 3.64 2.87; Ag -4.10 -1.02 3.04; Ag -2.60 4.55 0.21; Ag 2.64 4.55 0.23; Ag 0.01 -3.66 3.83; Ag 0.00 2.73 4.65; Ag 2.02 -1.83 4.74; Ag -2.01 -1.84 4.74; Ag 4.10 -1.84 -3.31; Ag 0.00 1.85 -5.27; Ag 0.00 0.01 5.61; Ag 4.10 3.55 -1.80; Ag -0.01 -0.92 -6.11; Ag 2.05 -2.74 -5.19; Ag -2.06 -2.74 -5.20; Ag -0.01 -4.55 -4.32; Ag 4.10 -3.73 3.72; Ag -4.10 2.72 4.65; Ag 4.09 1.85 -5.21; Ag -4.10 0.00 5.68; Ag 2.05 1.82 6.51; Ag -2.05 1.82 6.53; Ag 0.01 -2.77 6.57; Ag -2.07 0.93 -7.04; Ag -4.10 -0.92 -6.12; Ag 2.06 0.92 -7.09; Ag 2.05 3.70 -6.18; Ag -2.05 3.69 -6.18; Ag -2.06 4.57 5.60; Ag 4.10 -4.55 -4.37; Ag 2.07 4.57 5.62; Ag 2.05 -0.92 7.48; Ag -2.05 -0.92 7.49; Ag 0.00 -3.66 -7.09; Ag 4.10 -2.76 6.52; Ag -0.01 3.65 7.42; Ag 2.05 -1.85 -7.92; Ag 0.00 0.91 8.40; Ag -2.05 -1.85 -7.98; Ag 0.01 2.77 -8.01; Ag -0.05 0.00 -8.86; Ag 4.10 -3.66 -7.11; Ag -4.10 3.65 7.43; Ag -2.06 -3.68 8.34; Ag 4.09 2.76 -7.99; Ag 2.06 -3.69 8.39; Ag 4.10 0.91 8.41; Ag 0.01 -1.84 9.31; Ag -4.06 -0.01 -8.87; Ag 2.05 2.73 9.24; Ag -2.05 2.72 9.30; Ag -2.06 1.81 -9.79; Ag -2.06 -4.58 -8.94; Ag 0.05 -2.77 -9.89; Ag 2.05 -4.56 -8.97; Ag 2.05 1.89 -9.89; Ag 4.09 -1.84 9.30; Ag -2.05 0.00 10.25; Ag 2.05 0.01 10.27; Ag 2.05 -0.80 -10.52; Ag -2.05 -1.02 -10.76; Ag 4.05 -2.77 -9.89; Ag -0.05 4.58 10.17; Ag 0.05 1.81 11.20; Ag 0.02 3.66 -10.74; Ag -2.06 -2.79 11.10; Ag -0.09 0.80 -11.67; Ag 2.05 -2.71 11.20; Ag -4.06 4.57 10.18; Ag 4.05 1.81 11.21; Ag 4.07 3.66 -10.74; Ag 0.02 -0.94 12.05; Ag -4.02 0.79 -11.67; Ag -2.05 -3.71 -11.68; Ag 2.05 3.79 11.83; Ag 0.53 -1.80 -12.53; Ag 4.07 -0.94 12.04; Ag -2.05 3.57 12.07; Ag -2.06 2.84 -12.41; Ag 2.04 -4.19 -12.20; Ag 3.55 -1.80 -12.54; Ag -2.05 0.88 12.99; Ag -0.09 -3.79 12.98; Ag 2.04 0.40 13.51; Ag 0.53 2.79 -13.41; Ag -2.06 -1.75 -13.53; Ag -4.02 -3.80 12.98; Ag 3.55 2.79 -13.40"}, "run_times": ["relaxations with the learned potential PET-MAD, which propose the guest's sites, 3 runs (108 to 116 atoms): 95 to 192 s each on 16 vCPUs (AMD EPYC).", "r²SCAN relaxation, 16 runs (108 to 117 atoms): 103 to 275 s each on 8 vCPUs (AMD EPYC).", "r²SCAN single point, with a search for lower electronic states, in the DFT code, 10 runs (108 to 117 atoms): 31 to 44 s each on one H200.", "r²SCAN single point, with a search for lower electronic states, in the DFT code, 3 runs (108 to 117 atoms): 33 to 35 s each on one H100.", "PBEsol stresses of the perfect crystal, for its lattice, in the DFT code (1 atoms): 7 s on 16 vCPUs (AMD EPYC).", "PBEsol single point, with a search for lower electronic states, in the DFT code, 2 runs (108 to 116 atoms): 19 to 25 s each on one H100.", "PBEsol single point, with a search for lower electronic states, in the DFT code, 4 runs (108 to 116 atoms): 17 to 24 s each on one H200.", "RPBE stresses of the perfect crystal, for its lattice, in the DFT code (1 atoms): 5 s on 16 vCPUs (AMD EPYC).", "RPBE single point, with a search for lower electronic states, in the DFT code, 2 runs (108 to 116 atoms): 18 to 20 s each on one H100.", "RPBE single point, with a search for lower electronic states, in the DFT code, 4 runs (108 to 116 atoms): 14 to 28 s each on one H200.", "r²SCAN relaxation, 3 runs (116 to 117 atoms): 111 to 156 s each on 16 vCPUs (AMD EPYC).", "r²SCAN relaxation, 4 runs (116 atoms): 10 to 14 s each on one H200."]}